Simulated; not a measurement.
{"formula": "Y6IrTe5", "space_group": "C2/m", "property": "Bader charges", "method": {"name": "r²SCAN+rVV10, with Bader's analysis of the density", "program": "our DFT code", "known_error": "In our tests on over 100 crystals, our DFT code's and VASP's mean charges of an element differed by 0.01 e in the median, and by about 0.3 e at most, in perchlorates, where our DFT code's match a calculation with all the electrons."}, "notes": ["A Bader charge is not an oxidation state: in a salt it's usually smaller, and in an alloy it also counts how the atoms share the space.", "Our own script averages the atoms' charges, and gives any maximum of the density on a bond between two like atoms of a non-metal or metalloid to those atoms.", "Electrons between the atoms, as in an electride, count as an atom's unless the density has a maximum there.", "The values leave out spin–orbit coupling."], "caution": "The crystal's structure or ground state is in some doubt; see the notes after the results.", "structure": {"cell": {"a": 7.566, "b": 13.061, "c": 7.513, "beta": 109.52}, "sites": [["Y", "4i", 0.2156, 0, 0.7699], ["Y", "8j", 0.2197, 0.1475, 0.2219], ["Ir", "2a", 0, 0, 0], ["Te", "2d", 0, 0.5, 0.5], ["Te", "4g", 0, 0.3359, 0], ["Te", "4h", 0, 0.1796, 0.5]], "relaxed_in": "r²SCAN+rVV10", "starting_structure": "a guess, made by putting other elements into another crystal's structure, and relaxing or resizing it with learned potentials"}, "values": {"mean_charges_e": {"Y": 1.7, "Ir": -3.11, "Te": -1.42}, "mean_basin_volumes_Å3": {"Y": 16.9, "Ir": 39.4, "Te": 41.8}}, "ground_state": {"method": "r²SCAN+rVV10", "program": "our DFT code", "energy_above_hull_meV_per_atom": 0, "magnetic_order": "ferromagnetic", "kind_of_order_is_decided_in_this_method": false}, "repeats": [{"of": "Bader's analysis", "report": ["The program critic2 divided VASP's r²SCAN+rVV10 density of our DFT code's structure among the atoms by Bader's method.", "Bader charges, in e, as each element's mean: Y +1.69, Ir −3.07 and Te −1.41."]}], "notes_on_the_results": {"notes": ["The remaining notes are on the crystal's structure and ground state.", "The magnetic order is undecided, since the lowest states are too close to rank with confidence. DFT often gives a metal weak moments that the real one lacks, so this one's may not be real."]}, "run_times": {"this_property": ["Our DFT code, r²SCAN+rVV10 single point with Bader charges (12 atoms, 294 k-points, spin-polarised): 80 s on 16 vCPUs (AMD EPYC)."]}}